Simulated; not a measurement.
{"series": "Adsorption of aromatic rings on bare monoclinic WO₃(001)", "what_changes": "the ring", "about": "These values are gathered from the members' own records, and the series may have further members that aren't given here. A pair of members is compared in the methods that have both. The methods disagree on it if two put it in opposite orders, each by more than any stated margin, and it's otherwise too close to tell if one is within that margin. Signs are counted likewise. A percentage is null where the mean size is within the margin. Agreement between methods doesn't show that they're right.", "quantities": [{"quantity": "adsorption energy, in eV", "methods_and_checks": ["Plane-wave PAW DFT, with one adsorbate in a periodic slab's cell. A learned potential proposed the poses, r²SCAN+rVV10 relaxed the best, and the other functionals took its lowest structure, which they relaxed again on metals and left as it was elsewhere, so another form may be lower in them. Each value is for the lowest structure found in which the adsorbate stays whole, counted from the clean slab and the free adsorbate, and is negative for binding. A member that reacted in every start, or in effect in its lowest structure, is missing. Reactions weren't searched for and no barrier was calculated, so a member with no remark on a lower product may be only metastable too. Members can also differ in their cell, as each one's coverage shows, and unlike surfaces in their slab's thickness and in how fully they're ended."], "members": [{"member": "C6H6", "note": "0.9 per nm²; no bond to the surface", "r²SCAN+rVV10": -0.6, "rev-vdW-DF2": -0.45, "RPBE-D3": -0.62, "HSE06-D3": -0.69, "ωB97M-V": -0.63}, {"member": "pyridine", "note": "0.9 per nm²; N bonded to the surface's W at 2.35 Å", "r²SCAN+rVV10": -1.59, "rev-vdW-DF2": -1.37, "RPBE-D3": -1.2, "HSE06-D3": -1.44, "ωB97M-V": -1.56}, {"member": "pyrrole", "note": "0.9 per nm²; C partly bonded to the surface's W at 2.84 Å, hydrogen-bonded", "r²SCAN+rVV10": -0.95, "rev-vdW-DF2": -0.75, "RPBE-D3": -0.83, "HSE06-D3": -0.92, "ωB97M-V": -0.9}, {"member": "thiophene", "note": "0.9 per nm²; S bonded to the surface's W at 3.02 Å; its class is unchecked against measurements", "r²SCAN+rVV10": -0.81, "rev-vdW-DF2": -0.65, "RPBE-D3": -0.65, "HSE06-D3": -0.88, "ωB97M-V": -0.81}, {"member": "imidazole", "note": "0.9 per nm²; N bonded to the surface's W at 2.29 Å", "r²SCAN+rVV10": -1.7, "rev-vdW-DF2": -1.49, "RPBE-D3": -1.24, "HSE06-D3": -1.54, "ωB97M-V": -1.69}, {"member": "benzotriazole", "note": "0.9 per nm²; N bonded to the surface's W at 2.36 Å, hydrogen-bonded", "r²SCAN+rVV10": -1.52, "rev-vdW-DF2": -1.33, "RPBE-D3": -1.06, "HSE06-D3": -1.36, "ωB97M-V": -1.47}], "agreement": {"margin": 0.05, "all methods": {"on_each_member's_sign": {"agree": 6, "disagree": 0}, "on_each_pair's_order": {"agree": 11, "disagree": 0, "too_close_to_tell": 4}}, "rev-vdW-DF2 against r²SCAN+rVV10": {"on_each_member's_sign": {"agree": 6, "disagree": 0}, "on_each_pair's_order": {"agree": 14, "disagree": 0, "too_close_to_tell": 1}, "mean_difference": 0.188, "mean_absolute_difference_as_percent_of_the_mean_size": 15.8, "mean_absolute_difference_in_changes_between_members_as_percent_of_their_mean_size": 6.1}, "RPBE-D3 against r²SCAN+rVV10": {"on_each_member's_sign": {"agree": 6, "disagree": 0}, "on_each_pair's_order": {"agree": 13, "disagree": 0, "too_close_to_tell": 2}, "mean_difference": 0.262, "mean_absolute_difference_as_percent_of_the_mean_size": 22.5, "mean_absolute_difference_in_changes_between_members_as_percent_of_their_mean_size": 43.4}, "HSE06-D3 against r²SCAN+rVV10": {"on_each_member's_sign": {"agree": 6, "disagree": 0}, "on_each_pair's_order": {"agree": 14, "disagree": 0, "too_close_to_tell": 1}, "mean_difference": 0.0567, "mean_absolute_difference_as_percent_of_the_mean_size": 9.2, "mean_absolute_difference_in_changes_between_members_as_percent_of_their_mean_size": 24.5}, "ωB97M-V against r²SCAN+rVV10": {"on_each_member's_sign": {"agree": 6, "disagree": 0}, "on_each_pair's_order": {"agree": 15, "disagree": 0}, "mean_difference": 0.0183, "mean_absolute_difference_as_percent_of_the_mean_size": 2.4, "mean_absolute_difference_in_changes_between_members_as_percent_of_their_mean_size": 6.8}}}]}